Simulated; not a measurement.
{"material": "R-3m SnSb₂Te₄(0001) on C2/c ZrMo₂O₈(20-1)", "family": "junctions of semiconductors and insulators", "design": {"substrate": "ZrMo2O8", "film": "SnSb2Te4", "fit": 1}, "method": "One abrupt interface between two stoichiometric slabs in vacuum, at 0 K, with the film strained to the substrate. Indices are on the axes of each space group's standard setting. Each crystal was relaxed beforehand in r²SCAN+rVV10 in VASP. The learned potential PET-MAD ranked its faces and endings, and with D3 chose the arrangement, and but for magnetic metals and some other magnets set the film's thinning and inner displacements and each slab's far face, which DFT holds as they are. r²SCAN+rVV10 in our DFT code (PAW, 480 eV, dipole correction) relaxed up to 6 Å on each side of the interface, and the same atoms of each slab alone, for up to three pairs of endings. The values are those of the pair with the highest work of separation less the cost of its two cuts, which is the potential's less what the bare slabs gain in DFT. Band edges are those of the unstrained bulk crystals in HSE06, plus any spin–orbit shift from r²SCAN in VASP, lined up by the atoms' potentials in each slab's middle, and followed to the interface along any field there.", "check_against_measurements": {"summary": "The valence offsets were compared with published measurements on 103 pairs, whatever face was measured, and the conduction offsets on 40, many of them derived from measured gaps. They were 0.91 and 0.93 eV off (root mean square). Half of the valence offsets were within 0.38 eV, but 19 missed by over 1 eV, and the worst by 3.9 eV. Sorted afterwards, those with a face that is said to be made neutral by a partly filled plane, or with a warning of a field, did no better than predicting no change, and those with a gap of over 6 eV were about 1.2 eV off. The work and the dipole are unchecked. About a fifth of the library was added after this comparison: most of its magnets, ordered alloys and semimetals, every crystal of over 24 atoms, and those with Pr, Nd or a noble gas.", "properties": {"valence offset": {"bar": "missed, with a mean error in a change of 0.92 eV, against a bar of 0.35 and 1.76 for predicting no change", "least_change_taken_as_resolved": "0.95 eV"}, "conduction offset": {"bar": "missed, with a mean error in a change of 0.70 eV, against a bar of 0.35 and 1.42 for predicting no change", "least_change_taken_as_resolved": "0.95 eV"}}}, "known_limit": "Our DFT code often warns that a k-mesh, which is shifted off Γ, lacks the crystal's symmetry. For 107 bulk crystals with that warning, the HSE06 gaps were within 0.1 eV of VASP's. Its effect on the slabs is untested.", "warnings": ["Spin–orbit coupling may close or invert SnSb₂Te₄'s gap, which these edges don't allow for, so they may be out by a few tenths of an eV.", "Nothing tests how far the two crystals would react in time, or whether this interface could be grown. Other faces, endings or oxygen contents can give very different values."], "caution": "Some of these results are doubtful; see the notes after them.", "substrate": {"formula": "ZrMo2O8", "space_group": "C2/c", "lattice_lengths_A": [11.479, 7.852, 7.46], "face": "(20-1)", "cells_in_the_ending": 1, "outer_planes_before_relaxing": "O, O₃ at 0.6 Å, Mo at 0.9 Å, Zr at 1.4 Å (the cut goes through a plane of O₂, and leaves it partly filled, with O)", "on_the_relaxed_bare_face": "each element's outermost atom lies at a depth of 0.0 Å for O, 1.5 Å for Mo and 1.9 Å for Zr", "hse06_gap_eV": 4.33, "r2scan_rvv10_gap_without_spin_orbit_coupling_eV": 3.3, "spin_orbit_coupling_included": true, "bare_ionisation_energy_eV": 9.49, "bare_electron_affinity_eV": 5.16}, "film": {"formula": "SnSb2Te4", "space_group": "R-3m", "lattice_lengths_A": [4.333, 4.333, 42.31], "face": "(0001)", "cells_in_the_ending": 1, "outer_planes_before_relaxing": "Te, Sb at 1.7 Å", "on_the_relaxed_bare_face": "each element's outermost atom lies at a depth of 0.0 Å for Te, 1.6 Å for Sb and 5.4 Å for Sn", "note": "The lattice lengths are the unstrained crystal's, and the bare levels the strained film's.", "hse06_gap_eV": 0.22, "r2scan_rvv10_gap_without_spin_orbit_coupling_eV": 0.43, "spin_orbit_coupling_included": true, "bare_ionisation_energy_eV": 4.9, "bare_electron_affinity_eV": 4.68}, "fit": "3 cells of SnSb₂Te₄(0001) on 1 of ZrMo₂O₈(20-1), with [1-100] along [1-12], in 51.4 Å² and 119 atoms; the film is strained by +4.6% and +0.8% in the plane and −3.5% along its normal", "values": {"valence_offset_eV": 3.78, "conduction_offset_eV": -0.33, "work_of_separation_J_per_m2": 0.35, "shortest_distance_across_A": 2.97, "interface_dipole_eV": -0.81, "alignment": "straddling (type I), with the lower conduction edge in SnSb₂Te₄ and the higher valence edge in SnSb₂Te₄"}, "standard_errors": {}, "definitions": {"valence_offset_eV": "The film's valence edge less the substrate's.", "conduction_offset_eV": "The film's conduction edge less the substrate's.", "work_of_separation_J_per_m2": "The energy to part the interface into two relaxed slabs, with the film still strained.", "shortest_distance_across_A": "The shortest distance between an atom of the substrate and one of the film.", "interface_dipole_eV": "How far joining raises the film's levels against the substrate's, from where a common vacuum level puts them."}, "search": ["the learned potential PET-MAD, with D3's dispersion, relaxed 32 placings, and has a work of separation of 0.41 J/m² for this one", "ZrMo₂O₈ ends, before relaxing and in one cell of its face, in O, O₃ at 0.6 Å, Mo at 0.9 Å, Zr at 1.4 Å (the cut goes through a plane of O₂, and leaves it partly filled, with O)", "SnSb₂Te₄ ends, before relaxing and in one cell of its face, in Te, Sb at 1.7 Å"], "other_endings": [], "bonding": "shortest distance across 2.97 Å (Te–O, the film's atom first); contacts within 1.17 times their covalent radii and 0.7 Å of both atoms' shortest: Te–Zr 1.9 per nm² at 3.34 Å", "structure": {"cell_A": [[7.635, 0.0, 0.0], [-3.598, 6.735, 0.0], [0.0, 0.0, 60.48]], "symbols": "O O O O Mo Zr Mo O O O O O O O O Mo Zr Mo O O O O O O O O Mo Zr Mo O O O O O O O O Mo Zr Mo O O O O O O O O Mo Zr Mo O O O O O O O O Mo Zr Mo O O O O O O O O Mo Zr Mo O O O O Te Sb Te Sn Te Sb Te Te Sb Te Sn Te Sb Te Te Sb Te Sn Te Sb Te Te Sb Te Sn Te Sb Te Te Sb Te Sn Te Sb Te Te Sb Te Sn Te Sb Te", "substrate_atoms": 77, "positions_from_the_learned_potential_A": [[0.93, 1.63, 7.32], [6.56, 0.33, 8.61], [0.95, 5.08, 8.13], [3.98, 4.65, 7.87], [2.72, 5.35, 8.78], [-0.74, 5.11, 9.22], [0.84, 1.68, 9.0], [-0.65, 3.04, 9.33], [-2.04, 6.69, 9.56], [2.07, 2.8, 9.42], [3.27, 5.14, 10.5], [0.58, 5.87, 10.52], [4.7, 1.84, 10.94], [-1.76, 4.48, 11.0], [-0.06, 1.36, 11.0], [6.16, 2.63, 11.24], [-3.09, 6.2, 11.73], [0.74, 6.07, 12.32], [2.47, 0.01, 12.41], [2.49, 6.57, 12.61], [0.6, 4.53, 12.95], [-1.34, 2.56, 13.01], [4.37, 4.68, 13.19], [2.45, 2.8, 13.69], [0.55, 0.72, 13.74], [4.18, 0.55, 13.89], [2.32, 1.18, 14.12], [6.15, 1.08, 14.54], [4.45, 4.48, 14.95], [3.01, 5.83, 15.18], [4.87, 2.71, 15.33], [-1.82, 5.37, 15.38], [2.54, 1.2, 15.89], [-0.19, 1.96, 15.95], [0.58, 4.54, 16.46], [5.12, 0.46, 16.5], [3.37, 4.07, 16.65], [1.94, 5.43, 16.89], [3.84, 2.09, 17.3], [0.04, 1.99, 17.71], [5.8, 2.62, 17.95], [1.8, 2.45, 18.1], [-0.1, 0.37, 18.14], [2.02, 5.22, 18.65], [3.67, 0.53, 18.71], [-1.84, 5.38, 19.22], [3.89, 3.29, 19.27], [-0.11, 3.13, 19.42], [-1.98, 3.75, 19.65], [1.85, 3.65, 20.06], [3.75, 0.32, 20.48], [2.32, 1.67, 20.71], [0.58, 5.28, 20.86], [5.12, 1.21, 20.91], [-1.77, 3.79, 21.42], [3.13, 4.48, 21.59], [-0.11, 0.41, 21.73], [0.83, 3.04, 22.01], [-0.95, 6.65, 22.21], [1.2, 1.25, 22.32], [-0.49, 4.66, 22.82], [3.25, 4.41, 23.35], [1.47, 5.11, 23.59], [-2.63, 5.01, 23.65], [3.22, 2.75, 23.68], [1.12, 0.99, 24.13], [-0.87, 2.96, 23.99], [5.28, 0.88, 25.29], [-0.54, 5.79, 24.97], [3.21, 5.34, 25.3], [1.3, 5.96, 25.54], [-2.54, 6.18, 25.44], [-0.37, 2.63, 25.69], [-1.55, 3.48, 26.62], [0.16, 0.99, 26.47], [1.05, 3.61, 25.81], [1.1, 5.87, 27.24], [2.98, 1.13, 53.16], [5.53, 1.16, 51.56], [0.62, 5.69, 49.61], [3.04, 1.24, 47.8], [5.6, 1.24, 45.99], [0.66, 5.76, 44.06], [3.07, 1.27, 42.47], [5.57, 1.2, 39.53], [0.62, 5.7, 37.94], [3.04, 1.23, 36.02], [5.59, 1.24, 34.2], [0.7, 5.76, 32.47], [3.08, 1.36, 30.49], [-1.89, 5.86, 28.83], [-0.76, 3.38, 53.16], [1.79, 3.4, 51.56], [0.47, 1.2, 49.61], [-0.7, 3.48, 47.8], [1.85, 3.49, 45.99], [0.51, 1.27, 44.06], [-0.68, 3.52, 42.47], [1.82, 3.45, 39.53], [0.48, 1.21, 37.94], [-0.71, 3.47, 36.02], [1.84, 3.48, 34.2], [0.5, 1.3, 32.41], [-0.66, 3.53, 30.44], [5.63, 1.37, 28.95], [3.13, 5.62, 53.16], [-1.96, 5.65, 51.56], [4.36, 3.44, 49.61], [3.19, 5.73, 47.8], [-1.89, 5.73, 45.99], [4.4, 3.51, 44.06], [3.21, 5.76, 42.47], [-1.92, 5.69, 39.53], [4.37, 3.46, 37.94], [3.18, 5.72, 36.02], [-1.9, 5.73, 34.2], [4.42, 3.5, 32.42], [3.21, 5.82, 30.45], [1.96, 3.52, 28.91]], "relaxed_positions_A": [[0.93, 1.63, 7.32], [6.56, 0.33, 8.61], [0.95, 5.08, 8.13], [3.98, 4.65, 7.87], [2.72, 5.35, 8.78], [-0.74, 5.11, 9.22], [0.84, 1.68, 9.0], [-0.65, 3.04, 9.33], [-2.04, 6.69, 9.56], [2.07, 2.8, 9.42], [3.27, 5.14, 10.5], [0.58, 5.87, 10.52], [4.7, 1.84, 10.94], [-1.76, 4.48, 11.0], [-0.06, 1.36, 11.0], [6.16, 2.63, 11.24], [-3.09, 6.2, 11.73], [0.74, 6.07, 12.32], [2.47, 0.01, 12.41], [2.49, 6.57, 12.61], [0.6, 4.53, 12.95], [-1.34, 2.56, 13.01], [4.37, 4.68, 13.19], [2.45, 2.8, 13.69], [0.55, 0.72, 13.74], [4.18, 0.55, 13.89], [2.32, 1.18, 14.12], [6.15, 1.08, 14.54], [4.45, 4.48, 14.95], [3.01, 5.83, 15.18], [4.87, 2.71, 15.33], [-1.82, 5.37, 15.38], [2.54, 1.2, 15.89], [-0.19, 1.96, 15.95], [0.58, 4.54, 16.46], [5.12, 0.46, 16.5], [3.37, 4.07, 16.65], [1.94, 5.43, 16.89], [3.84, 2.09, 17.3], [0.04, 1.99, 17.71], [5.8, 2.62, 17.95], [1.8, 2.45, 18.1], [-0.1, 0.37, 18.14], [2.02, 5.22, 18.65], [3.67, 0.53, 18.71], [-1.84, 5.38, 19.22], [3.89, 3.29, 19.27], [-0.11, 3.13, 19.42], [-1.98, 3.75, 19.65], [1.85, 3.65, 20.06], [3.75, 0.32, 20.48], [2.32, 1.67, 20.71], [0.58, 5.28, 20.86], [5.12, 1.21, 20.91], [-1.77, 3.79, 21.41], [3.13, 4.48, 21.57], [-0.11, 0.4, 21.76], [0.83, 3.03, 21.99], [-0.95, 6.63, 22.18], [1.2, 1.25, 22.35], [-0.48, 4.65, 22.84], [3.26, 4.39, 23.33], [1.47, 5.09, 23.56], [-2.63, 4.97, 23.67], [3.19, 2.73, 23.63], [1.15, 0.91, 24.12], [-0.85, 2.92, 23.93], [5.26, 0.89, 25.22], [-0.54, 5.79, 24.92], [3.19, 5.32, 25.27], [1.28, 5.98, 25.51], [-2.56, 6.12, 25.52], [-0.46, 2.64, 25.66], [-1.69, 3.57, 26.46], [0.11, 0.99, 26.39], [0.96, 3.61, 25.82], [1.1, 5.91, 27.2], [3.0, 1.15, 53.21], [5.55, 1.17, 51.61], [0.63, 5.7, 49.67], [3.06, 1.25, 47.86], [5.61, 1.26, 46.04], [0.67, 5.77, 44.11], [3.08, 1.28, 42.52], [5.58, 1.21, 39.59], [0.64, 5.71, 37.99], [3.05, 1.24, 36.07], [5.6, 1.25, 34.25], [0.71, 5.77, 32.45], [3.11, 1.39, 30.5], [-1.88, 5.88, 28.78], [-0.75, 3.39, 53.21], [1.8, 3.41, 51.61], [0.49, 1.21, 49.67], [-0.69, 3.49, 47.86], [1.87, 3.5, 46.04], [0.53, 1.28, 44.11], [-0.66, 3.53, 42.52], [1.84, 3.46, 39.59], [0.49, 1.22, 37.99], [-0.69, 3.48, 36.07], [1.86, 3.49, 34.25], [0.52, 1.32, 32.39], [-0.63, 3.52, 30.45], [5.65, 1.38, 28.94], [3.14, 5.64, 53.21], [-1.94, 5.66, 51.61], [4.38, 3.45, 49.67], [3.2, 5.74, 47.86], [-1.88, 5.75, 46.04], [4.42, 3.52, 44.11], [3.23, 5.77, 42.52], [-1.91, 5.7, 39.59], [4.38, 3.47, 37.99], [3.2, 5.73, 36.07], [-1.89, 5.74, 34.25], [4.44, 3.52, 32.4], [3.21, 5.83, 30.44], [1.98, 3.53, 28.88]], "largest_force_eV_per_A": 0.041}, "notes_on_the_results": {"warnings": ["ZrMo₂O₈'s bare levels, and so the dipole, are those of its partly filled plane, and may be far from a real surface's. So may the line-up, where the crystals hardly bond."]}, "run_times": ["structure search with the learned potential PET-MAD and D3 (119 atoms): 404 s on 16 vCPUs (AMD EPYC).", "r²SCAN+rVV10 potentials and edges of a bulk crystal in our DFT code, 2 runs (7 to 22 atoms): 6 to 9 s each on 16 vCPUs (AMD EPYC).", "HSE06 band edges of a bulk crystal in our DFT code (22 atoms): 20 s on 60 vCPUs (AMD EPYC).", "HSE06 band edges of a bulk crystal in our DFT code (7 atoms): 11 s on 16 vCPUs (AMD EPYC).", "r²SCAN+rVV10 relaxation of a slab in our DFT code, 3 runs (42 to 119 atoms): 89 to 849 s each on 16 vCPUs (AMD EPYC).", "r²SCAN+rVV10 single point of a slab in our DFT code, 3 runs (42 to 119 atoms): 42 to 473 s each on 16 vCPUs (AMD EPYC, Intel Xeon)."]}